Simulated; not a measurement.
{"formula": "Rb2AsH", "space_group": "Cmcm", "property": "effective masses", "method": {"name": "r²SCAN+rVV10 without spin–orbit coupling or phonons, as the bare bands' conductivity masses, averaged over each edge's carriers at 300 K", "program": "The DFT code and BoltzTraP2 26.3.1", "known_error": "In our tests against HSE06 with spin–orbit coupling, r²SCAN's mean masses were 8% off for the electrons of 12 semiconductors and 13% off for the holes of nine, which were mostly too light."}, "notes": ["A carrier's mass is the harmonic mean over directions.", "The distance to the next band is the least at one k-point, among the states within 0.1 eV of the edge.", "Coordinates of k are in the reciprocal axes of the conventional cell.", "The remaining notes are on the crystal's structure and ground state.", "The gap in r²SCAN+rVV10 is typically 20 to 30% too narrow, by our tests."], "values": {"electron_mass_mₑ": 0.3, "electron_masses_by_direction_mₑ": {"along c": 0.26, "along a": 0.26, "along b": 0.45}, "electron_density_of_states_mass_mₑ": 0.3, "effective_density_of_conduction_states_at_300_K_per_cm3": 4.2e+18, "conduction_bottom_at": "Γ", "distance_to_the_next_conduction_band_eV": 0.7, "hole_mass_mₑ": 2.9, "hole_masses_by_direction_mₑ": {"along b": 1.4, "along c": 5.9, "along a": 6.1}, "hole_density_of_states_mass_mₑ": 5.8, "effective_density_of_valence_states_at_300_K_per_cm3": 3.5e+20, "valence_top_at": "zone-boundary point k = (1, 0, 0)", "distance_to_the_next_valence_band_eV": 0.0}, "structure": {"cell": {"a": 8.435, "b": 7.905, "c": 8.433}, "sites": [["Rb", "8e", 0.2493, 0, 0], ["As", "4c", 0, 0.2528, 0.25], ["H", "4c", 0, 0.0576, 0.25]], "relaxed_in": "r²SCAN+rVV10", "starting_structure": "a guess, made by putting other elements into another crystal's structure, and relaxing or resizing it with learned potentials"}, "ground_state": {"method": "r²SCAN+rVV10", "program": "dft", "energy_above_hull_meV_per_atom": 0, "magnetic_order": "none"}, "notes_on_the_results": {"notes": ["The valence band comes within 0.02 eV of its top at Γ too."]}, "run_times": {"this_property": ["r²SCAN+rVV10 single point with band energies (8 atoms, 32 k-points, bands at 42 k-points): 7 s on 4 vCPUs (AMD EPYC).", "r²SCAN+rVV10 single point with band energies, 5 runs (8 atoms, 32 k-points): from 4 s (bands at 85 k-points) to 12 s (bands at 320 k-points) on 16 vCPUs, summing to 41 s.", "BoltzTraP2, band interpolation and Boltzmann transport (8 atoms, 5 bands, 599 irreducible k-points): 15 s on 4 vCPUs (AMD EPYC).", "Together these used 12 vCPU-minutes."]}}